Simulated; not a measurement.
{"property": "segregation of a dopant, solute or vacancy to a planar fault", "host": "InP", "host_structure": "zinc-blende", "fault": "coherent twin boundary on (1 1 1)", "guest": "Se on a site of P, at a charge of +1", "series": ["Guests on sites of P at the coherent twin boundary on (1 1 1) in zinc-blende InP"], "definition": "A segregation energy is that of the cell with the guest at a site, less that with it at the reference, 8.2 Å from the fault's middle. A negative one means that the fault binds the guest. The twin is a rotated one, which keeps the crystal's polarity. The cell has a uniform background of opposite charge, and no free carriers. The record is for this charge alone, which needn't be the stable one. The fault is polar: in r²SCAN an electron's potential energy steps by +0.015 eV across it, as the height rises towards the cation face. So a positive guest lies 0.015 eV higher anywhere below the fault, until free carriers screen the step. Its energies are shifted to count from the crystal on the other side, with the repeated cell's own field taken out. Every method takes r²SCAN's step, so they agree more than they otherwise would. ", "method": "r²SCAN in VASP 6.6.1, with plane waves and PAW, in a fixed periodic cell of 240 sites, in which the faults lie 17 Å apart and the guest 14.6 Å from its images. The learned potential PET-MAD, which knows no charge, relaxed 20 starts, with the guest or its neighbours pushed off each site. r²SCAN relaxed every atom, from each ideal site, shaken and without symmetry. It took the PAW files P, In and Se, and our own optimiser moved the atoms. Any Bader charges are critic2's, on VASP's grid, and any moments are within the PAW spheres. The plane waves had a cutoff of 350 eV, with Gaussian smearing of 0.01 eV, and energies are taken to zero width. The k-mesh was 2×2×1, shifted off Γ. Each final structure was run with and without spin, unless it had closed shells and a gap of over 0.4 eV, and the lower state kept. HSE06 and PBEsol repeated the main sites as single points on r²SCAN's structures, at 350 and 350 eV. The structures were scaled by 0.998 for PBEsol, which brings the pure host to that functional's own volume. HSE06 began from r²SCAN's spin, at the one k-point (¼, ¼, ¼) and with a coarser grid for the orbitals, and its energies add r²SCAN's change from those to its own mesh and grid. There is no spin–orbit coupling, and no vibration or temperature. Neighbours are listed out to 3.14 Å, or to 1.22 times the nearest one's distance if that is more. The clean fault's and the perfect crystal's values are from smaller cells, with their own meshes and cutoffs. VASP's warning BRMIX is harmless where it comes from starting a charged cell with neutral atoms' densities.", "known_errors": "No segregation energy has been checked against a measurement. Wider or longer cells moved ten guests' energies by 0.003 eV (3%) on average, and at most by 0.019. A search with about three times the starts, and harder shakes, changed one of 32 cases drawn at random by over 0.01 eV: an interstitial H, by 0.08. None of those guests had a lone pair. Any checks and tests that are quoted were made in another program, our DFT code, on like cells. On 33 cases in semiconductors, the two programs' segregation energies differed on average by 0.005 eV (2%) in r²SCAN and 0.004 (2%) in HSE06, and at most by 0.04 of 1.5 eV.", "segregation_energy_on_the_site_nearest_the_fault's_middle_eV": {"r2SCAN": -0.009, "HSE06": -0.006, "PBEsol": -0.009}, "agreement": "Every method is within 0.01 of zero.", "sites": [{"height_ang": 1.29, "segregation_energy_eV": {"r2SCAN": -0.009, "HSE06": -0.006, "PBEsol": -0.009}, "r2SCAN": {"without_the_guest": {"stacking": "hexagonal", "neighbours_ang": "3 In at 2.574, 1 In at 2.582"}, "neighbours_ang": "3 In at 2.740, 1 In at 2.750", "move_off_the_site_ang": 0.0, "bader_charge_e": -0.8, "gap_on_a_mesh_that_misses_the_band_edges_eV": 1.59}}, {"height_ang": -2.15, "segregation_energy_eV": {"r2SCAN": 0.014, "HSE06": 0.015, "PBEsol": 0.014}, "r2SCAN": {"without_the_guest": {"stacking": "cubic", "neighbours_ang": "4 In at 2.576"}, "neighbours_ang": "3 In at 2.742, 1 In at 2.745", "move_off_the_site_ang": 0.0, "bader_charge_e": -0.8, "gap_on_a_mesh_that_misses_the_band_edges_eV": 1.58}}, {"height_ang": 4.72, "segregation_energy_eV": {"r2SCAN": 0.0}, "r2SCAN": {"without_the_guest": {"stacking": "cubic", "neighbours_ang": "4 In at 2.575"}, "neighbours_ang": "3 In at 2.740, 1 In at 2.746", "move_off_the_site_ang": 0.01, "bader_charge_e": -0.8, "gap_on_a_mesh_that_misses_the_band_edges_eV": 1.58}}, {"height_ang": -5.59, "segregation_energy_eV": {"r2SCAN": 0.015}, "r2SCAN": {"without_the_guest": {"stacking": "cubic", "neighbours_ang": "4 In at 2.575"}, "neighbours_ang": "3 In at 2.740, 1 In at 2.745", "move_off_the_site_ang": 0.01, "bader_charge_e": -0.8, "gap_on_a_mesh_that_misses_the_band_edges_eV": 1.58}}, {"height_ang": 8.15, "role": "the reference", "stands_at_eV": 0.0, "r2SCAN": {"without_the_guest": {"stacking": "cubic", "neighbours_ang": "4 In at 2.575"}, "neighbours_ang": "3 In at 2.740, 1 In at 2.747", "move_off_the_site_ang": 0.0, "bader_charge_e": -0.8, "gap_on_a_mesh_that_misses_the_band_edges_eV": 1.58}}], "clean_fault_r2SCAN": {"energy_mJ_per_m2": 8.3, "expansion_along_the_normal_ang": 0.007, "volume_for_each_site_ang3": 26.29}, "perfect_crystal_r2SCAN": {"space_group": "F-43m (216)", "unstrained_cell_to_which_the_indices_refer": {"a_ang": 5.946, "b_ang": 5.946, "c_ang": 5.946, "alpha": 90.0, "beta": 90.0, "gamma": 90.0}, "bulk_modulus_at_fixed_shape_and_sites_GPa": 70, "unstrained_gap_on_its_own_denser_mesh_eV": 0.94}, "structures_r2SCAN": {"about": "The atoms are those nearest the guest, in Å from it, with z along the fault's normal.", "cell_ang": [[12.614, -7.283, 0.0], [0.0, 14.566, 0.0], [0.0, 0.0, 34.347]], "at_a_height_of_1.29_ang": ["Se 0.000 0.000 0.000", "In 2.236 1.291 0.915", "In -2.236 1.291 0.915", "In 0.000 -2.583 0.916", "In 0.001 0.001 -2.750", "P 4.221 -0.015 -0.010", "P -2.124 -3.648 -0.010", "P 2.124 -3.648 -0.011", "P -4.221 -0.015 -0.010", "P 2.099 1.212 3.457", "P 2.097 3.664 -0.010", "P -2.099 1.212 3.457", "P -2.097 3.664 -0.011", "P 0.000 -2.424 3.458", "P 0.000 -2.451 -3.451", "P 2.124 1.227 -3.451", "P -2.123 1.227 -3.450"], "at_the_reference": ["Se 0.000 0.000 0.000", "In -2.234 1.290 0.918", "In 2.235 1.291 0.919", "In 0.000 -2.583 0.919", "In 0.000 0.001 -2.747", "P 2.099 3.663 -0.010", "P 4.221 -0.014 -0.010", "P -2.123 -3.648 -0.011", "P 2.122 -3.649 -0.010", "P -4.221 -0.014 -0.010", "P -2.099 3.663 -0.010", "P -2.123 -1.225 -3.441", "P 2.124 -1.226 -3.441", "P 2.099 1.212 3.461", "P 0.000 -2.424 3.462", "P 0.000 2.453 -3.441", "P -2.099 1.212 3.461"]}, "run_times": ["r²SCAN relaxation of the perfect crystal, in VASP (2 atoms): 128 s on 16 vCPUs (AMD EPYC).", "r²SCAN relaxation of a fault, with single points of it and of the perfect crystal, in VASP, 2 runs (20 to 40 atoms): 197 to 671 s each on 32 vCPUs (AMD EPYC).", "a search of a guest's sites and forms on the learned potential PET-MAD (240 atoms): 59 s on 16 vCPUs (Intel Xeon).", "r²SCAN runs of the wide cell without a guest, in VASP, 2 runs (240 atoms): 936 to 3,933 s each on 32 vCPUs (AMD EPYC).", "r²SCAN relaxation and single point of a guest at one site, in VASP, 5 runs (240 atoms): 1,794 to 2,595 s each on 32 vCPUs (AMD EPYC, Intel Xeon).", "HSE06 single points on r²SCAN's structures, in VASP, 3 runs (240 atoms): 5,877 to 7,043 s each on 32 vCPUs (AMD EPYC).", "PBEsol search for the perfect crystal's volume, in VASP (2 atoms): 20 s on 16 vCPUs (AMD EPYC).", "PBEsol single points on r²SCAN's structures, in VASP, 3 runs (240 atoms): 424 to 657 s each on 32 vCPUs (AMD EPYC)."]}